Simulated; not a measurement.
{"material": "I-42m Cu₂HgGeS₄(001) on I4₁/a CaZnF₄(001)", "family": "junctions of semiconductors and insulators", "design": {"substrate": "CaZnF4", "film": "Cu2HgGeS4", "fit": 1}, "method": "One abrupt interface between two stoichiometric slabs in vacuum, at 0 K, with the film strained to the substrate. Indices are on the axes of each space group's standard setting. Each crystal was relaxed beforehand in r²SCAN+rVV10 in VASP. The learned potential PET-MAD ranked its faces and endings, and with D3 chose the arrangement, and but for magnetic metals and some other magnets set the film's thinning and inner displacements and each slab's far face, which DFT holds as they are. r²SCAN+rVV10 in our DFT code (PAW, 480 eV, dipole correction) relaxed up to 6 Å on each side of the interface, and the same atoms of each slab alone, for up to three pairs of endings. The values are those of the pair with the highest work of separation less the cost of its two cuts, which is the potential's less what the bare slabs gain in DFT. Band edges are those of the unstrained bulk crystals in HSE06, plus any spin–orbit shift from r²SCAN in VASP, lined up by the atoms' potentials in each slab's middle, and followed to the interface along any field there.", "check_against_measurements": {"summary": "The valence offsets were compared with published measurements on 103 pairs, whatever face was measured, and the conduction offsets on 40, many of them derived from measured gaps. They were 0.91 and 0.93 eV off (root mean square). Half of the valence offsets were within 0.38 eV, but 19 missed by over 1 eV, and the worst by 3.9 eV. Sorted afterwards, those with a face that is said to be made neutral by a partly filled plane, or with a warning of a field, did no better than predicting no change, and those with a gap of over 6 eV were about 1.2 eV off. The work and the dipole are unchecked. About a fifth of the library was added after this comparison: most of its magnets, ordered alloys and semimetals, every crystal of over 24 atoms, and those with Pr, Nd or a noble gas.", "properties": {"valence offset": {"bar": "missed, with a mean error in a change of 0.92 eV, against a bar of 0.35 and 1.76 for predicting no change", "least_change_taken_as_resolved": "0.95 eV"}, "conduction offset": {"bar": "missed, with a mean error in a change of 0.70 eV, against a bar of 0.35 and 1.42 for predicting no change", "least_change_taken_as_resolved": "0.95 eV"}}}, "warnings": ["Spin–orbit coupling may close or invert Cu₂HgGeS₄'s gap, which these edges don't allow for, so they may be out by a few tenths of an eV.", "Nothing tests how far the two crystals would react in time, or whether this interface could be grown. Other faces, endings or oxygen contents can give very different values."], "caution": "Some of these results are doubtful; see the notes after them.", "substrate": {"formula": "CaZnF4", "space_group": "I4_1/a", "lattice_lengths_A": [5.239, 5.239, 10.921], "face": "(001)", "cells_in_the_ending": 1, "outer_planes_before_relaxing": "F₂, CaZn at 1.0 Å, F₂ at 2.0 Å, F₂ at 2.7 Å", "on_the_relaxed_bare_face": "each element's outermost atom lies at a depth of 0.0 Å for F, 0.8 Å for Zn and 1.0 Å for Ca", "hse06_gap_eV": 7.82, "r2scan_rvv10_gap_without_spin_orbit_coupling_eV": 6.02, "spin_orbit_coupling_included": true, "bare_ionisation_energy_eV": 10.4, "bare_electron_affinity_eV": 2.58}, "film": {"formula": "Cu2HgGeS4", "space_group": "I-42m", "lattice_lengths_A": [5.491, 5.491, 10.44], "face": "(001)", "cells_in_the_ending": 1, "outer_planes_before_relaxing": "Cu, S₂ at 1.2 Å, HgGe at 2.6 Å (the cut goes through a plane of Cu₂, and leaves it partly filled, with Cu)", "on_the_relaxed_bare_face": "each element's outermost atom lies at a depth of 0.0 Å for Cu, 0.2 Å for S, 1.6 Å for Hg and 1.7 Å for Ge", "note": "The lattice lengths are the unstrained crystal's, and the bare levels the strained film's.", "hse06_gap_eV": 1.08, "r2scan_rvv10_gap_without_spin_orbit_coupling_eV": 0.31, "spin_orbit_coupling_included": true, "bare_ionisation_energy_eV": 5.43, "bare_electron_affinity_eV": 4.34}, "fit": "1 cell of Cu₂HgGeS₄(001) on 1 of CaZnF₄(001), with [100] along [100], in 27.5 Å² and 82 atoms; the film is strained by −4.6% and −4.6% in the plane and +6.3% along its normal", "values": {"valence_offset_eV": 5.11, "conduction_offset_eV": -1.63, "work_of_separation_J_per_m2": 0.57, "shortest_distance_across_A": 2.31, "interface_dipole_eV": 0.13, "alignment": "straddling (type I), with the lower conduction edge in Cu₂HgGeS₄ and the higher valence edge in Cu₂HgGeS₄"}, "standard_errors": {}, "definitions": {"valence_offset_eV": "The film's valence edge less the substrate's.", "conduction_offset_eV": "The film's conduction edge less the substrate's.", "work_of_separation_J_per_m2": "The energy to part the interface into two relaxed slabs, with the film still strained.", "shortest_distance_across_A": "The shortest distance between an atom of the substrate and one of the film.", "interface_dipole_eV": "How far joining raises the film's levels against the substrate's, from where a common vacuum level puts them."}, "search": ["the learned potential PET-MAD, with D3's dispersion, relaxed 32 placings, and has a work of separation of 0.66 J/m² for this one", "CaZnF₄ ends, before relaxing and in one cell of its face, in F₂, CaZn at 1.0 Å, F₂ at 2.0 Å, F₂ at 2.7 Å", "Cu₂HgGeS₄ ends, before relaxing and in one cell of its face, in Cu, S₂ at 1.2 Å, HgGe at 2.6 Å (the cut goes through a plane of Cu₂, and leaves it partly filled, with Cu)"], "other_endings": [], "bonding": "shortest distance across 2.31 Å (Cu–F, the film's atom first); contacts within 1.17 times their covalent radii and 0.7 Å of both atoms' shortest: S–Ca 3.6 per nm² at 3.29 Å", "structure": {"cell_A": [[5.239, 0.0, 0.0], [0.0, 5.239, 0.0], [0.0, 0.0, 60.48]], "symbols": "F F Ca Zn F F F F Ca Zn F F F F Ca Zn F F F F Ca Zn F F F F Ca Zn F F F F Ca Zn F F F F Ca Zn F F Cu S S Hg Ge S S Cu Cu S S Hg Ge S S Cu Cu S S Hg Ge S S Cu Cu S S Hg Ge S S Cu Cu S S Hg Ge S S Cu", "substrate_atoms": 42, "positions_from_the_learned_potential_A": [[4.13, 3.94, 7.43], [1.11, 1.3, 7.43], [2.62, 2.62, 8.44], [5.24, 0.0, 8.23], [3.88, 0.94, 9.28], [1.35, 4.3, 9.28], [1.39, 1.71, 10.19], [3.85, 3.54, 10.19], [2.62, 0.0, 11.09], [5.24, 2.62, 11.15], [0.95, 4.0, 12.1], [4.29, 1.24, 12.1], [1.66, 1.27, 12.86], [3.57, 3.97, 12.86], [0.0, 0.0, 13.86], [2.62, 2.62, 13.86], [1.27, 3.57, 14.86], [3.97, 1.66, 14.86], [3.97, 4.28, 15.59], [1.27, 0.95, 15.59], [0.0, 2.62, 16.59], [2.62, 0.0, 16.59], [3.57, 1.35, 17.59], [1.66, 3.89, 17.59], [4.28, 3.89, 18.32], [0.95, 1.35, 18.32], [2.62, 2.62, 19.32], [0.0, 0.0, 19.32], [3.89, 0.95, 20.32], [1.35, 4.28, 20.32], [1.39, 1.66, 21.1], [3.86, 3.58, 21.1], [2.62, 5.23, 22.06], [5.24, 2.61, 22.0], [0.97, 3.92, 23.06], [4.3, 1.28, 23.04], [1.68, 1.17, 23.9], [3.58, 4.03, 23.89], [0.0, 5.23, 24.8], [2.61, 2.62, 24.73], [1.27, 3.57, 25.72], [3.96, 1.65, 25.7], [0.02, 2.57, 53.05], [3.95, 0.93, 52.87], [1.33, 4.2, 52.86], [2.65, 2.57, 51.46], [0.03, 5.19, 51.34], [4.07, 3.97, 49.88], [1.23, 1.16, 49.88], [2.65, 5.19, 48.61], [0.03, 2.57, 48.6], [1.46, 3.76, 47.31], [3.84, 1.39, 47.31], [0.03, 5.19, 45.83], [2.65, 2.57, 45.82], [1.46, 1.38, 44.34], [3.83, 3.76, 44.34], [0.03, 2.57, 43.05], [2.65, 5.19, 43.05], [4.08, 1.14, 41.76], [1.22, 4.01, 41.76], [2.65, 2.57, 40.28], [0.03, 5.19, 40.27], [4.08, 4.0, 38.79], [1.21, 1.14, 38.79], [2.65, 5.19, 37.5], [0.03, 2.57, 37.5], [1.46, 3.76, 36.21], [3.84, 1.39, 36.21], [0.03, 5.19, 34.73], [2.65, 2.57, 34.72], [1.46, 1.38, 33.24], [3.83, 3.76, 33.24], [0.04, 2.59, 31.95], [2.64, 5.18, 31.92], [4.08, 1.17, 30.69], [1.23, 3.96, 30.65], [2.7, 2.55, 29.08], [0.03, 5.2, 29.22], [3.91, 4.27, 27.72], [1.3, 0.99, 27.72], [5.19, 2.61, 27.29]], "relaxed_positions_A": [[4.13, 3.94, 7.43], [1.11, 1.3, 7.43], [2.62, 2.62, 8.44], [5.24, 0.0, 8.23], [3.88, 0.94, 9.28], [1.35, 4.3, 9.28], [1.39, 1.71, 10.19], [3.85, 3.54, 10.19], [2.62, 0.0, 11.09], [5.24, 2.62, 11.15], [0.95, 4.0, 12.1], [4.29, 1.24, 12.1], [1.66, 1.27, 12.86], [3.57, 3.97, 12.86], [0.0, 0.0, 13.86], [2.62, 2.62, 13.86], [1.27, 3.57, 14.86], [3.97, 1.66, 14.86], [3.97, 4.28, 15.59], [1.27, 0.95, 15.59], [0.0, 2.62, 16.59], [2.62, 0.0, 16.59], [3.57, 1.35, 17.59], [1.66, 3.89, 17.59], [4.28, 3.89, 18.32], [0.95, 1.35, 18.32], [2.62, 2.62, 19.32], [0.0, 0.0, 19.32], [3.89, 0.95, 20.32], [1.35, 4.28, 20.32], [1.37, 1.66, 21.07], [3.87, 3.57, 21.07], [2.62, 5.24, 22.07], [5.24, 2.62, 22.04], [0.95, 3.97, 23.01], [4.3, 1.26, 23.01], [1.66, 1.21, 23.86], [3.59, 4.01, 23.86], [0.0, 5.23, 24.81], [2.62, 2.62, 24.76], [1.27, 3.59, 25.67], [3.97, 1.64, 25.66], [0.02, 2.59, 53.02], [3.95, 0.95, 52.84], [1.33, 4.22, 52.84], [2.65, 2.59, 51.43], [0.02, 5.21, 51.31], [4.07, 3.99, 49.85], [1.23, 1.18, 49.85], [2.65, 5.21, 48.58], [0.03, 2.59, 48.57], [1.46, 3.77, 47.28], [3.84, 1.41, 47.28], [0.03, 5.21, 45.8], [2.65, 2.59, 45.8], [1.46, 1.4, 44.31], [3.83, 3.78, 44.31], [0.03, 2.59, 43.02], [2.65, 5.21, 43.02], [4.08, 1.15, 41.73], [1.22, 4.03, 41.73], [2.65, 2.59, 40.25], [0.03, 5.21, 40.24], [4.08, 4.02, 38.76], [1.21, 1.16, 38.76], [2.65, 5.21, 37.47], [0.03, 2.59, 37.47], [1.46, 3.77, 36.18], [3.84, 1.41, 36.18], [0.03, 5.21, 34.7], [2.65, 2.59, 34.69], [1.46, 1.4, 33.21], [3.83, 3.78, 33.21], [0.03, 2.6, 31.93], [2.64, 5.2, 31.91], [4.08, 1.17, 30.65], [1.22, 4.0, 30.62], [2.67, 2.58, 29.1], [0.03, 5.21, 29.17], [3.9, 4.27, 27.66], [1.33, 0.99, 27.66], [5.21, 2.61, 27.35]], "largest_force_eV_per_A": 0.045}, "notes_on_the_results": {"known_limit": "Our DFT code often warns that a k-mesh, which is shifted off Γ, lacks the crystal's symmetry. For 107 bulk crystals with that warning, the HSE06 gaps were within 0.1 eV of VASP's. Its effect on the slabs is untested. ", "warnings": ["Cu₂HgGeS₄'s bare levels, and so the dipole, are those of its partly filled plane, and may be far from a real surface's. So may the line-up, where the crystals hardly bond."]}, "run_times": ["structure search with the learned potential PET-MAD and D3 (82 atoms): 137 s on 16 vCPUs (AMD EPYC).", "r²SCAN+rVV10 potentials and edges of a bulk crystal in our DFT code, 2 runs (8 to 12 atoms): 6 to 9 s each on 16 vCPUs (AMD EPYC).", "HSE06 band edges of a bulk crystal in our DFT code, 2 runs (8 to 12 atoms): 11 to 14 s each on 16 vCPUs (AMD EPYC).", "r²SCAN+rVV10 relaxation of a slab in our DFT code, 3 runs (40 to 82 atoms): 87 to 814 s each on 16 vCPUs (Intel Xeon).", "r²SCAN+rVV10 single point of a slab in our DFT code, 3 runs (40 to 82 atoms): 32 to 65 s each on 16 vCPUs (AMD EPYC, Intel Xeon)."]}